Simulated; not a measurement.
{"formula": "Y4SiTe3", "space_group": "P2/c", "property": "electric field gradients and quadrupole couplings", "method": {"name": "r²SCAN+rVV10", "program": "dft", "known_error": "In our tests on 74 crystals, 83 quadrupole couplings of various elements lay typically 10% from the measured ones, and within 25% four times in five, though small ones can be far off."}, "notes": ["The gradients are for atoms at rest. Vzz is the tensor's principal value of largest size. A site's number counts its element's sites in the structure's order.", "Spin–orbit coupling is left out, which can move the gradients at and beside Te. In our tests it moved some heavy elements' by next to nothing, and Bi's in Bi₂Se₃ by over half."], "caution": "Some of these results are doubtful; see the notes after them.", "values": {"sites": {"Y1": {"Vzz_1e21_V_per_m2": 2.98, "asymmetry": 0.63}, "Y2": {"Vzz_1e21_V_per_m2": -2.86, "asymmetry": 0.07}, "Si": {"Vzz_1e21_V_per_m2": 0.39, "asymmetry": 0.28, "Vzz_axis": "towards a neighbouring Y"}, "Te1": {"Vzz_1e21_V_per_m2": -1.0, "asymmetry": 0.61}, "Te2": {"Vzz_1e21_V_per_m2": -6.3, "asymmetry": 0.03}, "Te3": {"Vzz_1e21_V_per_m2": 6.04, "asymmetry": 0.18}}}, "structure": {"cell": {"a": 7.512, "b": 8.618, "c": 7.384, "beta": 109.3}, "sites": [["Y", "4g", 0.2211, 0.1121, 0.0006], ["Y", "4g", 0.2322, 0.3498, 0.4795], ["Si", "2e", 0, 0.121, 0.25], ["Te", "2e", 0, 0.6202, 0.25], ["Te", "2f", 0.5, 0.3807, 0.25], ["Te", "2f", 0.5, 0.8765, 0.25]], "relaxed_in": "r²SCAN+rVV10", "starting_structure": "a guess, made by putting other elements into another crystal's structure, and relaxing or resizing it with learned potentials"}, "ground_state": {"method": "r²SCAN+rVV10", "program": "dft", "energy_above_hull_meV_per_atom": 1, "magnetic_order": "none"}, "notes_on_the_results": {"notes": ["By Löwdin's projections, Si's p orbital along the axis of Vzz holds 1.13 electrons, and the two across it 1.14 each on average. These counts move charge from anions to cations, so they compare only between sites with like neighbours, and to about 0.03 electron. In our tests an imbalance of under 0.2 electron followed the gradient poorly.", "At Y1, Y2, Te1, Te2 and Te3, a coarser mesh of k-points may change the gradient by up to a quarter, or by 0.04 × 10²¹ V/m² where it is small.", "The remaining notes are on the crystal's structure and ground state.", "Learned potentials relaxed some other structures of this formula and put them higher, and DFT didn't calculate them, so one may still be lower."]}, "run_times": {"this_property": ["r²SCAN+rVV10 single point with electric field gradients, 2 runs (16 atoms): 18 s (192 k-points) and 35 s (432 k-points) on 16 vCPUs (AMD EPYC).", "r²SCAN+rVV10 single point (16 atoms, 192 k-points): 28 s on 16 vCPUs (AMD EPYC).", "Together these used 22 vCPU-minutes."]}}